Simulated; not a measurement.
{"material": "Fm-3m TaN(100) on P-3m1 BaMg₂Sb₂(10-11)", "family": "metals on semiconductors and insulators", "design": {"substrate": "BaMg2Sb2", "film": "TaN Fm-3m", "fit": 1}, "method": "One abrupt interface between two stoichiometric slabs in vacuum, at 0 K, with the film strained to the substrate. Indices are on the axes of each space group's standard setting. Each crystal was relaxed beforehand in r²SCAN+rVV10 in VASP. The learned potential PET-MAD ranked its faces and endings, and with D3 chose the arrangement, and but for magnetic metals and some other magnets set the film's thinning and inner displacements and each slab's far face, which DFT holds as they are. r²SCAN+rVV10 in our DFT code (PAW, 480 eV, dipole correction) relaxed up to 6 Å on each side of the interface, and the same atoms of each slab alone, for up to three pairs of endings. The values are those of the pair with the highest work of separation less the cost of its two cuts, which is the potential's less what the bare slabs gain in DFT. Band edges are those of the unstrained bulk crystals in HSE06, plus any spin–orbit shift from r²SCAN in VASP, lined up by the atoms' potentials in each slab's middle, and followed to the interface along any field there.", "check_against_measurements": {"summary": "The barriers were compared with published measurements on 249 pairs, whatever face was measured and with a pair's two barriers related by its measured gap, and were 0.45 eV off for electrons and 0.53 for holes (root mean square), with the largest misses on wide gaps. Their differences between two substrates under one metal beat predicting none, though for electrons only narrowly without the gaps of over 5 eV, but those between two metals on one substrate didn't: they were 0.44 eV off against 0.38, though 70% of those measured at 0.2 eV or more had the right sign. The works were compared with those of 62 pairs, mostly from liquid drops on ceramics or glass and then raised by 28% (the median by which the solid metals' calculated surface energies exceed their liquids' measured surface tensions), and were 0.76 J/m² too high on average, most of all on nitrides, SiC and diamond, and their differences were worse than predicting none (1.04 against 0.54 J/m²). The dipole is unchecked. Where two metals' barriers were calculated to differ by 0.65 eV or more, the measured difference was typically a third of that, so a ranking of metals is the calculation's, and may not hold in real contacts. The 25 electron barriers that were calculated at 0.6 eV or less, with 1.5 eV or more for holes, were 0.5 eV too low on average. About a fifth of the library was added after this comparison: most of its magnets, ordered alloys and semimetals, every crystal of over 24 atoms, and those with Pr, Nd or a noble gas. Eleven electron barriers with those metals, seven of them Cr's, were then 0.77 eV off, or 0.43 without Cr on BN, which was 2.2 eV too low. Three more were stopped unfinished.", "properties": {"electron barrier": {"bar": "missed, with an error in a change of substrate of 0.63 eV, against a bar of 0.40 and 1.31 for predicting no change", "least_change_taken_as_resolved": "0.65 eV"}, "hole barrier": {"bar": "missed, with an error in a change of substrate of 0.80 eV, against a bar of 0.40 and 1.71 for predicting no change", "least_change_taken_as_resolved": "0.8 eV"}}, "failed": {"a barrier's change between two metals on one substrate": "an error of 0.44 eV, against a bar of 0.40 and 0.38 for predicting no change", "work of separation": "an error in a change of 1.04 J/m², against a bar of 0.45 and 0.54 for predicting no change"}}, "known_limit": "Against measurements of liquid metals on crystals with a gap, this method's works of separation did worse than predicting no change. They are those of ideal, clean faces, and can be many times the measured ones, above all on diamond, SiC and nitrides.", "warnings": ["Nothing tests how far the two crystals would react in time, or whether this interface could be grown. Other faces, endings or oxygen contents can give very different values."], "caution": "Some of these results are doubtful; see the notes after them.", "substrate": {"formula": "BaMg2Sb2", "space_group": "P-3m1", "lattice_lengths_A": [4.776, 4.776, 8.149], "face": "(10-11)", "cells_in_the_ending": 1, "outer_planes_before_relaxing": "Mg, BaSb at 1.0 Å, Sb at 1.3 Å, Mg at 2.1 Å", "on_the_relaxed_bare_face": "each element's outermost atom lies at a depth of 0.0 Å for Mg, 0.3 Å for Sb and 0.6 Å for Ba", "hse06_gap_eV": 1.17, "r2scan_rvv10_gap_without_spin_orbit_coupling_eV": 1.16, "spin_orbit_coupling_included": true, "bare_ionisation_energy_eV": 3.87, "bare_electron_affinity_eV": 2.71}, "film": {"formula": "TaN", "space_group": "Fm-3m", "lattice_lengths_A": [4.389, 4.389, 4.389], "face": "(100)", "cells_in_the_ending": 1, "outer_planes_before_relaxing": "TaN, TaN at 2.2 Å", "on_the_relaxed_bare_face": "each element's outermost atom lies at a depth of 0.0 Å for N and 0.5 Å for Ta", "note": "The lattice lengths are the unstrained crystal's, and the bare levels the strained film's.", "bare_work_function_eV": 3.08}, "fit": "9 cells of TaN(100) on 2 of BaMg₂Sb₂(10-11), with [011] along [2-1-1-3], in 87.3 Å² and 168 atoms; the film is strained by +4.5% and −3.6% in the plane and +0.2% along its normal", "values": {"electron_barrier_eV": 0.04, "hole_barrier_eV": 1.12, "work_of_separation_J_per_m2": 0.91, "shortest_distance_across_A": 2.19, "interface_dipole_eV": 0.34}, "standard_errors": {"electron_barrier_eV": 0.2, "hole_barrier_eV": 0.2, "interface_dipole_eV": 0.2}, "definitions": {"electron_barrier_eV": "The substrate's conduction edge less the Fermi level.", "hole_barrier_eV": "The Fermi level less the substrate's valence edge.", "work_of_separation_J_per_m2": "The energy to part the interface into two relaxed slabs, with the film still strained.", "shortest_distance_across_A": "The shortest distance between an atom of the substrate and one of the film.", "interface_dipole_eV": "How far joining raises the film's levels against the substrate's, from where a common vacuum level puts them.", "standard_errors": "Rough allowances for tied endings, a field in a slab, charge in r²SCAN's bands or a semimetal's gap on the k-mesh. They aren't statistical, and leave out the method's own error."}, "search": ["the learned potential PET-MAD, with D3's dispersion, relaxed 32 placings, and has a work of separation of 0.85 J/m² for this one", "BaMg₂Sb₂ ends, before relaxing and in one cell of its face, in Mg, BaSb at 1.0 Å, Sb at 1.3 Å, Mg at 2.1 Å", "TaN ends, before relaxing and in one cell of its face, in TaN, TaN at 2.2 Å"], "other_endings": [], "bonding": "shortest distance across 2.19 Å (N–Mg, the film's atom first); contacts within 1.17 times their covalent radii and 0.7 Å of both atoms' shortest: N–Mg 2.3 per nm² at 2.19–2.20 Å, N–Ba 1.1 per nm² at 2.82 Å, Ta–Mg 1.1 per nm² at 2.86 Å, Ta–Sb 5.7 per nm² at 3.18–3.40 Å, Ta–Ba 1.1 per nm² at 3.36 Å", "structure": {"cell_A": [[2.388, 9.139, 0.0], [-9.552, 0.0, 0.0], [0.0, 0.0, 48.0]], "symbols": "Mg Sb Ba Sb Mg Mg Sb Ba Sb Mg Mg Sb Ba Sb Mg Mg Sb Ba Sb Mg Mg Sb Ba Sb Mg Mg Sb Ba Sb Mg Mg Sb Ba Sb Mg Mg Sb Ba Sb Mg Mg Sb Ba Sb Mg Mg Sb Ba Sb Mg Mg Sb Ba Sb Mg Mg Sb Ba Sb Mg Ta N Ta N Ta N Ta N Ta N Ta N Ta N Ta N Ta N Ta N Ta N Ta N Ta N Ta N Ta N Ta N Ta N Ta N Ta N Ta N Ta N Ta N Ta N Ta N Ta N Ta N Ta N Ta N Ta N Ta N Ta N Ta N Ta N Ta N Ta N Ta N Ta N Ta N Ta N Ta N Ta N Ta N Ta N Ta N Ta N Ta N Ta N Ta N Ta N Ta N Ta N Ta N Ta N Ta N", "substrate_atoms": 60, "positions_from_the_learned_potential_A": [[-2.39, 4.94, 7.36], [-4.77, 6.35, 7.71], [-2.39, 8.93, 7.94], [-2.39, 2.32, 8.19], [-4.77, 3.67, 9.09], [-4.77, 6.78, 10.58], [-2.39, 8.21, 11.39], [-2.39, 1.65, 11.66], [-4.78, 4.23, 11.9], [-2.39, 5.63, 12.73], [-2.39, 8.68, 14.28], [-2.39, 0.95, 15.11], [-4.78, 3.52, 15.35], [-2.39, 6.1, 15.59], [-4.78, 7.5, 16.42], [-2.39, 1.41, 17.96], [-4.78, 2.82, 18.8], [-2.39, 5.39, 19.04], [-4.78, 7.97, 19.27], [-4.78, 0.24, 20.11], [-4.78, 3.29, 21.65], [-2.39, 4.69, 22.48], [-4.76, 7.25, 22.73], [-4.8, 0.71, 22.96], [-2.38, 2.07, 23.67], [-2.36, 5.2, 25.25], [-4.75, 6.4, 26.31], [-4.78, 0.03, 26.35], [-2.2, 2.45, 26.48], [-4.56, 3.71, 27.04], [-7.16, 4.94, 7.36], [0.0, 6.35, 7.71], [-7.16, 8.93, 7.94], [-7.16, 2.32, 8.19], [0.0, 3.67, 9.09], [0.0, 6.78, 10.58], [-7.16, 8.21, 11.39], [-7.16, 1.65, 11.66], [-0.0, 4.23, 11.9], [-7.16, 5.63, 12.73], [-7.16, 8.68, 14.28], [-7.16, 0.95, 15.11], [0.0, 3.52, 15.35], [-7.16, 6.1, 15.59], [0.0, 7.5, 16.42], [-7.16, 1.41, 17.96], [0.0, 2.82, 18.8], [-7.16, 5.39, 19.04], [-0.0, 7.97, 19.27], [0.0, 0.24, 20.11], [-0.0, 3.29, 21.65], [-7.16, 4.69, 22.48], [-0.01, 7.28, 22.69], [0.02, 0.68, 22.95], [-7.17, 2.12, 23.72], [-7.15, 5.22, 25.3], [-0.07, 6.72, 26.2], [-7.09, 9.06, 26.29], [-7.2, 2.62, 26.63], [-0.01, 4.2, 27.2], [-4.56, 0.24, 40.28], [-2.71, 1.26, 40.64], [-2.71, 1.28, 38.37], [-4.57, 0.27, 38.11], [-4.58, 0.27, 35.88], [-2.72, 1.29, 36.11], [-2.65, 1.12, 33.9], [-4.49, 0.09, 33.66], [-4.47, 0.1, 31.38], [-2.67, 1.19, 31.65], [-2.69, 1.33, 29.38], [-4.53, 0.17, 29.17], [-7.48, 1.25, 40.28], [-5.62, 2.28, 40.64], [-5.63, 2.3, 38.37], [-7.49, 1.29, 38.11], [-7.5, 1.28, 35.88], [-5.64, 2.3, 36.11], [-5.67, 2.33, 33.89], [-7.37, 1.0, 33.73], [-7.51, 1.29, 31.6], [-5.51, 2.01, 31.68], [-5.67, 2.23, 29.47], [-7.4, 0.98, 29.43], [-0.85, 2.27, 40.28], [-8.54, 3.29, 40.64], [-8.54, 3.32, 38.37], [-0.85, 2.3, 38.11], [-0.86, 2.3, 35.88], [-8.56, 3.32, 36.11], [-8.43, 3.1, 33.85], [-0.91, 2.4, 33.7], [-0.72, 2.05, 31.56], [-8.59, 3.38, 31.65], [-8.34, 2.97, 29.53], [-0.75, 2.16, 29.42], [-2.97, 6.33, 40.28], [-1.11, 7.35, 40.64], [-1.12, 7.38, 38.37], [-2.98, 6.37, 38.11], [-2.99, 6.36, 35.88], [-1.13, 7.38, 36.11], [-1.03, 7.17, 33.91], [-2.95, 6.28, 33.6], [-2.94, 6.24, 31.39], [-1.1, 7.29, 31.65], [-0.91, 7.18, 29.34], [-2.87, 6.32, 29.13], [-5.89, 7.35, 40.28], [-4.03, 8.37, 40.64], [-4.03, 8.39, 38.37], [-5.89, 7.38, 38.11], [-5.9, 7.37, 35.88], [-4.05, 8.39, 36.11], [-3.96, 8.2, 33.92], [-5.75, 7.05, 33.69], [-5.8, 7.17, 31.51], [-4.0, 8.33, 31.66], [-3.96, 8.17, 29.5], [-5.94, 7.34, 29.25], [0.74, 8.36, 40.28], [-9.34, 0.25, 40.64], [-9.34, 0.27, 38.37], [0.74, 8.4, 38.11], [0.73, 8.39, 35.88], [-9.36, 0.27, 36.11], [-9.44, 0.4, 33.91], [0.77, 8.3, 33.63], [0.73, 8.35, 31.42], [-6.82, 9.12, 31.76], [-9.29, 0.06, 29.65], [0.76, 8.46, 29.15], [-3.77, 3.29, 40.28], [-1.91, 4.31, 40.64], [-1.91, 4.33, 38.37], [-3.77, 3.32, 38.11], [-3.78, 3.31, 35.88], [-1.93, 4.33, 36.11], [-1.94, 4.34, 33.9], [-3.67, 3.08, 33.62], [-3.74, 3.16, 31.38], [-1.85, 4.15, 31.62], [-2.06, 4.38, 29.45], [-3.9, 3.39, 29.18], [-6.69, 4.3, 40.28], [-4.83, 5.32, 40.64], [-4.83, 5.35, 38.37], [-6.69, 4.34, 38.11], [-6.7, 4.33, 35.88], [-4.85, 5.35, 36.11], [-4.71, 5.1, 33.91], [-6.71, 4.37, 33.7], [-6.56, 4.04, 31.56], [-4.76, 5.14, 31.66], [-4.85, 5.49, 29.44], [-6.71, 4.37, 29.47], [-0.05, 5.32, 40.28], [-7.75, 6.34, 40.64], [-7.75, 6.36, 38.37], [-0.06, 5.35, 38.11], [-0.07, 5.34, 35.88], [-7.77, 6.36, 36.11], [-7.77, 6.36, 33.9], [0.03, 5.14, 33.65], [-0.08, 5.33, 31.43], [-7.7, 6.22, 31.66], [-7.84, 6.36, 29.49], [-0.0, 5.03, 29.26]], "relaxed_positions_A": [[-2.39, 4.94, 7.36], [-4.77, 6.35, 7.71], [-2.39, 8.93, 7.94], [-2.39, 2.32, 8.19], [-4.77, 3.67, 9.09], [-4.77, 6.78, 10.58], [-2.39, 8.21, 11.39], [-2.39, 1.65, 11.66], [-4.78, 4.23, 11.9], [-2.39, 5.63, 12.73], [-2.39, 8.68, 14.28], [-2.39, 0.95, 15.11], [-4.78, 3.52, 15.35], [-2.39, 6.1, 15.59], [-4.78, 7.5, 16.42], [-2.39, 1.41, 17.96], [-4.78, 2.82, 18.8], [-2.39, 5.39, 19.04], [-4.78, 7.97, 19.27], [-4.78, 0.24, 20.11], [-4.78, 3.29, 21.65], [-2.39, 4.69, 22.48], [-4.77, 7.25, 22.76], [-4.8, 0.7, 22.96], [-2.39, 2.07, 23.69], [-2.36, 5.24, 25.29], [-4.74, 6.5, 26.31], [-4.76, 0.08, 26.49], [-2.25, 2.52, 26.49], [-4.59, 3.8, 27.1], [-7.16, 4.94, 7.36], [0.0, 6.35, 7.71], [-7.16, 8.93, 7.94], [-7.16, 2.32, 8.19], [0.0, 3.67, 9.09], [0.0, 6.78, 10.58], [-7.16, 8.21, 11.39], [-7.16, 1.65, 11.66], [0.0, 4.23, 11.9], [-7.16, 5.63, 12.73], [-7.16, 8.68, 14.28], [-7.16, 0.95, 15.11], [0.0, 3.52, 15.35], [-7.16, 6.1, 15.59], [0.0, 7.5, 16.42], [-7.16, 1.41, 17.96], [0.0, 2.82, 18.8], [-7.16, 5.39, 19.04], [0.0, 7.97, 19.27], [0.0, 0.24, 20.11], [0.0, 3.29, 21.65], [-7.16, 4.69, 22.48], [-0.0, 7.28, 22.72], [0.03, 0.69, 22.95], [-7.16, 2.12, 23.78], [-7.16, 5.25, 25.36], [-0.04, 6.75, 26.24], [-7.1, 9.12, 26.36], [-7.2, 2.65, 26.68], [-0.08, 4.23, 27.29], [-4.77, 0.52, 40.36], [-2.92, 1.54, 40.72], [-2.92, 1.56, 38.44], [-4.78, 0.55, 38.18], [-4.79, 0.54, 35.96], [-2.94, 1.56, 36.19], [-2.77, 1.15, 34.01], [-4.61, 0.12, 33.73], [-4.6, 0.21, 31.46], [-2.77, 1.27, 31.73], [-2.89, 1.54, 29.47], [-4.63, 0.21, 29.3], [-7.69, 1.53, 40.36], [-5.84, 2.55, 40.72], [-5.84, 2.58, 38.44], [-7.7, 1.57, 38.18], [-7.71, 1.56, 35.96], [-5.85, 2.58, 36.19], [-5.65, 2.14, 34.0], [-7.53, 1.16, 33.79], [-7.69, 1.41, 31.62], [-5.67, 2.09, 31.75], [-5.78, 2.31, 29.51], [-7.53, 1.04, 29.45], [-1.06, 2.55, 40.36], [-8.75, 3.57, 40.72], [-8.76, 3.59, 38.44], [-1.06, 2.58, 38.18], [-1.07, 2.58, 35.96], [-8.77, 3.6, 36.19], [-8.6, 3.21, 33.99], [-0.91, 2.16, 33.81], [-0.85, 2.22, 31.61], [-8.69, 3.45, 31.75], [-8.48, 2.99, 29.59], [-0.92, 2.22, 29.48], [-3.18, 6.61, 40.36], [-1.33, 7.63, 40.72], [-1.33, 7.66, 38.44], [-3.19, 6.64, 38.18], [-3.2, 6.64, 35.96], [-1.34, 7.66, 36.19], [-1.16, 7.24, 34.02], [-3.02, 6.24, 33.74], [-3.11, 6.3, 31.51], [-1.27, 7.36, 31.73], [-0.98, 7.21, 29.47], [-3.01, 6.46, 29.25], [-6.1, 7.63, 40.36], [-4.24, 8.65, 40.72], [-4.24, 8.67, 38.44], [-6.1, 7.66, 38.18], [-6.12, 7.65, 35.96], [-4.26, 8.67, 36.19], [-4.08, 8.26, 33.99], [-5.93, 7.23, 33.74], [-5.95, 7.27, 31.52], [-4.1, 8.38, 31.69], [-4.15, 8.28, 29.58], [-6.07, 7.37, 29.19], [0.53, 8.64, 40.36], [-9.55, 0.52, 40.72], [-9.55, 0.55, 38.44], [0.53, 8.68, 38.18], [0.52, 8.67, 35.96], [-9.57, 0.55, 36.19], [-9.38, 0.1, 34.02], [0.69, 8.26, 33.74], [0.55, 8.5, 31.55], [-7.0, 9.25, 31.8], [-9.4, 0.02, 29.72], [0.64, 8.49, 29.31], [-3.98, 3.56, 40.36], [-2.12, 4.59, 40.72], [-2.12, 4.61, 38.44], [-3.98, 3.6, 38.18], [-3.99, 3.59, 35.96], [-2.14, 4.61, 36.19], [-1.96, 4.21, 33.99], [-3.81, 3.19, 33.71], [-3.87, 3.22, 31.45], [-1.95, 4.21, 31.7], [-2.16, 4.51, 29.58], [-4.01, 3.52, 29.19], [-6.9, 4.58, 40.36], [-5.04, 5.6, 40.72], [-5.04, 5.62, 38.44], [-6.9, 4.61, 38.18], [-6.91, 4.61, 35.96], [-5.06, 5.63, 36.19], [-4.86, 5.2, 34.01], [-6.72, 4.19, 33.78], [-6.69, 4.14, 31.55], [-4.9, 5.19, 31.73], [-4.99, 5.54, 29.52], [-6.86, 4.41, 29.43], [-0.26, 5.6, 40.36], [-7.96, 6.62, 40.72], [-7.96, 6.64, 38.44], [-0.27, 5.63, 38.18], [-0.28, 5.62, 35.96], [-7.98, 6.64, 36.19], [-7.79, 6.22, 33.99], [-0.11, 5.24, 33.74], [-0.2, 5.46, 31.51], [-7.75, 6.16, 31.71], [-7.92, 6.31, 29.59], [-0.12, 5.07, 29.32]], "largest_force_eV_per_A": 0.063}, "notes_on_the_results": {"warnings": ["The Fermi level has reached r²SCAN's own conduction band, whose carriers hold it back, so the barriers are less sure. The edges are read just behind the relaxed atoms."]}, "run_times": ["structure search with the learned potential PET-MAD and D3 (168 atoms): 387 s on 16 vCPUs (AMD EPYC).", "r²SCAN+rVV10 potentials and edges of a bulk crystal in our DFT code (5 atoms): 6 s on 16 vCPUs (AMD EPYC).", "HSE06 band edges of a bulk crystal in our DFT code (5 atoms): 8 s on 16 vCPUs (AMD EPYC).", "r²SCAN+rVV10 relaxation of a slab in our DFT code, 3 runs (60 to 168 atoms): 91 to 2,398 s each on 16 vCPUs (AMD EPYC).", "r²SCAN+rVV10 single point of a slab in our DFT code, 3 runs (60 to 168 atoms): 69 to 431 s each on 16 vCPUs (AMD EPYC, Intel Xeon)."]}